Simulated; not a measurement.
{"series": "The slip by 1/6[1 1 -2] on (1 1 1), in the glide set in zinc-blende BAs, by biaxial strain", "what_changes": "the biaxial strain", "about": "These values are gathered from the members' own records, and the series may have further members that aren't given here. A pair of members is compared in the methods that have both. The methods disagree on it if two put it in opposite orders, each by more than any stated margin, and it's otherwise too close to tell if one is within that margin. Signs are counted likewise. A percentage is null where the mean size is within the margin. Agreement between methods doesn't show that they're right.", "quantities": [{"quantity": "the highest energy on the straight path, in mJ/m²", "methods_and_checks": [{"for": ["−2% of biaxial strain", "+2% of biaxial strain"], "about": "r²SCAN relaxed a member in the DFT code, with plane waves and PAW, and any other functional is a single point on that structure, scaled to its own volume but for HSE06 and TASK. The strain lies in the fault's plane, and the crystal is free along the normal. The energy of slip hasn't been checked against measurements. The effect of strain or of carriers hasn't been checked against measurements."}, {"for": ["none"], "about": "r²SCAN relaxed a member in the DFT code, with plane waves and PAW, and any other functional is a single point on that structure, scaled to its own volume but for HSE06 and TASK. The energy of slip hasn't been checked against measurements."}], "members": [{"member": "−2% of biaxial strain", "r2SCAN": 2685.0, "HSE06": 2826.0, "PBEsol": 2545.0, "LDA": 2623.0}, {"member": "none", "r2SCAN": 2486.0, "HSE06": 2615.0, "PBEsol": 2378.0, "LDA": 2448.0}, {"member": "+2% of biaxial strain", "r2SCAN": 2279.0, "HSE06": 2399.0, "PBEsol": 2189.0, "LDA": 2253.0}], "agreement": {"margin": 5.0, "all methods": {"on_each_member's_sign": {"agree": 3, "disagree": 0}, "on_each_pair's_order": {"agree": 3, "disagree": 0}}, "HSE06 against r2SCAN": {"on_each_member's_sign": {"agree": 3, "disagree": 0}, "on_each_pair's_order": {"agree": 3, "disagree": 0}, "mean_difference": 130.0, "mean_absolute_difference_as_percent_of_the_mean_size": 5.2, "mean_absolute_difference_in_changes_between_members_as_percent_of_their_mean_size": 5.2}, "PBEsol against r2SCAN": {"on_each_member's_sign": {"agree": 3, "disagree": 0}, "on_each_pair's_order": {"agree": 3, "disagree": 0}, "mean_difference": -113.0, "mean_absolute_difference_as_percent_of_the_mean_size": 4.5, "mean_absolute_difference_in_changes_between_members_as_percent_of_their_mean_size": 12.3}, "LDA against r2SCAN": {"on_each_member's_sign": {"agree": 3, "disagree": 0}, "on_each_pair's_order": {"agree": 3, "disagree": 0}, "mean_difference": -42.0, "mean_absolute_difference_as_percent_of_the_mean_size": 1.7, "mean_absolute_difference_in_changes_between_members_as_percent_of_their_mean_size": 8.9}}}]}